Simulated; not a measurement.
{"material": "epitaxial HfO₂ on Si(001), with 2 added O atoms", "what": "A dielectric film's permittivity, and the inverse capacitance of its ideal interface, calculated in r²SCAN+rVV10", "check_against_measurements": "Neither the interface capacitance nor the permittivity was checked against measurements on such a channel. On six capacitors the same method's interface capacitance failed its check, doing worse than guessing. So it is only this model interface's, and shouldn't be taken for a real device's.", "starting_cell": "A slab has 21 Å of the channel, at r²SCAN's lattice from VASP, under 15 Å of the insulator, in a cell of 59 Å² with vacuum on both sides. Hydrogen closes the channel's back, and one of its deep planes is held. The film's crystal is of the P2₁/c type, strained in the plane by +5.2% and +3.3%. The film is neutral, with half a layer of O on each face. Four more O atoms at the interface take just the electrons of the channel's cut bonds, and two and six were tried too. The learned potential PET-MAD annealed each such interface from 1800 K at 24 random shifts, and its lowest went on to r²SCAN. r²SCAN in our DFT code (PAW, 500 eV) relaxed 9 slabs, to 0.04 eV/Å. Of those, 4 had under 0.3 eV of gap on the k-mesh, and so were put aside. The lowest sound one with each amount of oxygen is kept. The runs that made it aren't among those below.", "relaxation": "r²SCAN+rVV10 in our DFT code relaxed that cell again, to 0.01 eV/Å, on r²SCAN's lattice, at which it leaves the channel in slight tension (about 0.6% in Ge), with no spin and with only its lowest 3 Å held. No atom moved more than 0.26 Å. It wasn't searched for unstable modes.", "warnings": ["The channel is only about 2 to 3 nm thick, so it is a quantum well and not a wafer's inversion layer. The inverse capacitance includes the carriers' depth in it, and so depends on its thickness, on their sign and density, and on whether the interface holds them. In many such cells they spread through the whole well.", "The k-mesh is too coarse to resolve the subbands away from Γ, or any other valleys, and there is no spin–orbit coupling. Neither effect was tested."], "definitions": "The permittivity is along the film's normal. For a film of thickness t, 1/C per area is t/(ε ε₀) plus this one interface's inverse capacitance, and a capacitor's other interface adds its own. t counts from an arbitrary plane between the two sides, at the height 28.06 Å in the structure below, and each Å by which that plane is moved into the film adds 11.29/ε m²/F. A negative value only means that the film acts thinner than t. The added oxide thickness is the same quantity in Å of SiO₂. The channel's quantum capacitance is left out, and is a further term in series, which can be far larger.", "with_relaxed_ions": {"method": "r²SCAN+rVV10, on 4×4 k-points with 0.026 eV of Fermi–Dirac smearing. A charged sheet over the film draws in 3×10¹² electrons per cm², and the values come from a straight line through the potential's change in the film. The ions relax in its field, at 0 K, with the film free along its normal and in shear but clamped in its plane. Constant forces cancel those that the first relaxation left.", "program": "Our DFT code (PAW, 500 eV)", "known_error": "The inverse capacitance depends on the model by several m²/F. Two of CaF₂ on Si(111), with 20 and 30 Å of Si, differ by 3.2. Four of SiO₂ on Si(001), with different bonding, were nearly 5 apart in a trial, which missed our bar of 2.9. The permittivity's error is unknown here. In thicker, unstrained crystalline films on metals it was a median of 4% from measurements, but four of five above 30 were 18 to 110% too high.", "warnings": ["Some of these results are doubtful; see the notes after them."], "why_null": "The film is too thin or uneven for one permittivity, which varies by 5% in its middle.", "errors_from_the_lines_bend_and_any_leak_alone": {"permittivity": 0.9, "inverse_capacitance_m2_per_F": 0.2}, "static_permittivity": null, "inverse_interface_capacitance_m2_per_F": 7.3, "added_oxide_thickness_A": 2.5, "notes_on_the_results": {"warnings": ["The gate stack's results may be inaccurate because the permittivity varies by 4.7% near the middle of the film. Use a thicker film of one material."]}}, "with_frozen_ions": {"method": "r²SCAN+rVV10, on 4×4 k-points with 0.026 eV of Fermi–Dirac smearing. A charged sheet over the film draws in 3×10¹² electrons per cm², and the values come from a straight line through the potential's change in the film. The ions are frozen.", "program": "Our DFT code (PAW, 500 eV)", "known_error": "The inverse capacitance depends on the model by several m²/F. Two of CaF₂ on Si(111), with 20 and 30 Å of Si, differ by 3.2. Four of SiO₂ on Si(001), with different bonding, were nearly 5 apart in a trial, which missed our bar of 2.9. The permittivity's error is unknown here. In thicker, unstrained crystalline films on metals it was 5% too high on average.", "errors_from_the_lines_bend_and_any_leak_alone": {"permittivity": 0.04, "inverse_capacitance_m2_per_F": 0.2}, "electronic_permittivity": 4.51, "inverse_interface_capacitance_m2_per_F": 6.4, "added_oxide_thickness_A": 2.2}, "structure": {"about": "As relaxed above.", "cell_in_the_plane_A": [[7.693, 0.0], [0.0, 7.693]], "symbols": "Si Si Si Si Si Si Si Si Si Si Si Si Si Si Si Si Si Si Si Si Si Si Si Si Si Si Si Si Si Si Si Si Si Si Si Si Si Si Si Si Si Si Si Si Si Si Si Si Si Si Si Si Si Si Si Si Si Si Si Si Si Si Si Si H H H H H H H H O O O O Hf Hf Hf Hf O O O O O O O O Hf Hf Hf Hf O O O O O O O O Hf Hf Hf Hf O O O O O O O O Hf Hf Hf Hf O O O O O O O O Hf Hf Hf Hf O O O O O O O O Hf Hf Hf Hf O O O O O O", "positions_A": "7.63 4.45 27.66; 0.18 0.44 27.80; 2.59 0.56 27.59; 3.06 4.36 27.59; 7.31 6.36 26.37; 7.32 2.39 26.52; 3.36 6.35 26.41; 3.22 2.42 26.31; 1.48 6.26 24.96; 1.36 2.45 24.91; 5.32 6.34 25.11; 5.32 2.45 25.18; 1.45 4.37 23.59; 1.43 0.50 23.62; 5.31 0.56 23.74; 5.32 4.38 23.78; 7.18 4.38 22.32; 7.19 0.52 22.31; 3.40 0.54 22.34; 3.43 4.36 22.34; 7.18 6.30 20.95; 7.20 2.45 20.97; 3.40 6.30 20.99; 3.40 2.45 20.97; 1.45 6.30 19.64; 1.46 2.46 19.63; 5.28 6.30 19.58; 5.30 2.44 19.59; 1.45 4.38 18.27; 1.45 0.53 18.28; 5.30 0.52 18.23; 5.29 4.37 18.24; 7.23 4.37 16.90; 7.23 0.52 16.90; 3.37 0.53 16.90; 3.37 4.37 16.89; 7.23 6.30 15.54; 7.23 2.45 15.54; 3.37 6.30 15.54; 3.37 2.45 15.54; 1.45 6.29 14.18; 1.45 2.45 14.18; 5.30 6.30 14.19; 5.30 2.45 14.19; 1.45 4.37 12.82; 1.45 0.53 12.82; 5.30 0.53 12.83; 5.30 4.37 12.83; 7.22 4.37 11.47; 7.22 0.53 11.47; 3.38 0.53 11.47; 3.38 4.37 11.47; 7.22 6.29 10.11; 7.22 2.45 10.11; 3.37 6.29 10.11; 3.37 2.45 10.11; 1.45 6.29 8.76; 1.45 2.45 8.76; 5.30 6.29 8.75; 5.30 2.45 8.75; 1.45 4.37 7.41; 1.45 0.52 7.41; 5.30 0.52 7.41; 5.30 4.37 7.41; 0.32 4.37 6.50; 2.58 4.37 6.50; 0.32 0.52 6.50; 2.58 0.52 6.50; 4.17 0.52 6.50; 6.42 0.52 6.50; 4.17 4.37 6.50; 6.42 4.37 6.50; 7.64 7.05 43.24; 6.18 1.75 43.24; 3.79 3.20 43.24; 2.34 5.60 43.24; 6.07 0.10 42.23; 1.59 7.16 42.23; 2.22 3.94 42.23; 5.44 3.32 42.23; 1.95 1.52 41.52; 0.18 3.59 41.52; 5.79 5.36 41.52; 4.02 7.44 41.52; 7.60 7.64 40.82; 1.74 5.63 40.82; 5.59 1.78 40.82; 3.76 3.79 40.82; 0.19 1.95 40.12; 7.43 5.35 40.12; 4.04 5.80 40.12; 3.59 1.50 40.12; 1.90 2.39 39.12; 5.74 6.24 39.12; 7.00 3.64 39.12; 3.15 7.49 39.12; 0.55 6.21 38.41; 7.02 1.15 38.41; 4.39 2.36 38.41; 3.17 4.99 38.41; 6.54 7.11 37.41; 2.69 3.26 37.41; 6.13 2.85 37.41; 2.28 6.70 37.41; 0.69 3.04 36.59; 6.34 4.85 36.60; 4.54 6.89 36.60; 2.50 1.00 36.60; 0.50 7.05 36.06; 4.35 3.21 36.07; 6.18 1.19 36.07; 2.33 5.03 36.07; 0.73 1.36 35.24; 0.32 4.81 35.27; 4.57 5.21 35.27; 4.17 0.96 35.27; 7.52 3.09 34.26; 6.30 5.67 34.25; 2.47 1.83 34.26; 3.68 6.93 34.27; 1.11 5.66 33.55; 7.56 0.56 33.55; 4.97 1.82 33.56; 3.71 4.42 33.57; 7.10 6.51 32.55; 3.28 2.69 32.55; 6.70 2.31 32.54; 2.85 6.14 32.56; 1.22 2.49 31.87; 6.92 4.33 31.69; 5.02 6.35 31.81; 3.05 0.46 31.72; 1.05 6.43 31.15; 4.93 2.57 31.16; 6.79 0.63 31.18; 2.92 4.49 31.20; 1.26 0.80 30.41; 0.97 4.14 30.46; 5.16 4.73 30.24; 4.78 0.32 30.49; 0.97 2.48 29.43; 6.93 4.52 29.17; 1.54 4.68 28.31; 5.04 6.51 29.32; 4.09 3.99 28.78; 3.06 0.66 29.23"}, "run_times": ["r²SCAN+rVV10 relaxation of the stack in our DFT code (146 atoms): 319 s on 32 vCPUs (AMD EPYC).", "r²SCAN+rVV10 gating of the stack with frozen ions in our DFT code (146 atoms): 531 s on 32 vCPUs (AMD EPYC).", "r²SCAN+rVV10 gating of the stack with relaxed ions in our DFT code (146 atoms): 1,919 s on 60 vCPUs (Intel Xeon)."]}